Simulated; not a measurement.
{"formula": "ScTiPd4Al2", "space_group": "P4/mmm", "property": "orbital make-up of the electronic states", "method": {"name": "r²SCAN, with Löwdin's projections of the states", "program": "our DFT code", "known_error": "In our tests on 61 crystals, our DFT code and VASP agreed within 0.05 eV on a centre and 1 point on a share nine times in ten, but another choice of orbitals often changes a share by 10 to 60% of itself, and typically moves a centre by 0.1 eV, or by 0.3 for an early metal's d and 0.7 for a metal's p."}, "notes": ["Our DFT code projects the states on free atoms' orbitals, made orthogonal by Löwdin's method, and our own script averages over energy, so counts and shares are approximate.", "A shell's centre is the mean energy of the middle 80% of its filled states, over all its element's atoms, and its marks are the means around their 10% and 90% points. Its count includes its share of the bonds, so a formally empty shell has one too.", "Energies are from the Fermi level, and states are counted down to −12 eV, or −17 for Sc 3d, Ti 3d and Al 3p. A shell may have gaps between its marks, so its centre is a mean and needn't be a level. Weight in a distant band can pull a mark far out, and the centre too.", "Densities of states are of both spins, and are converged to about 5%, except beside narrow peaks and in dips. Those at the Fermi level are averaged over about 0.1 eV, so beside a steep edge they take in its tail.", "The rest of the states lies in shells that aren't named, such as most elements' outer s, or in no orbital, as between the atoms. Most metals' empty p shells aren't projected on, so their neighbours' counts and shares take in part of that weight.", "The d shell of Sc is wide enough to take in part of the neighbours' states, so its weight in the filled states and at the Fermi level can be too high."], "structure": {"cell": {"a": 4.437, "c": 6.282}, "sites": [["Sc", "1a", 0, 0, 0], ["Ti", "1d", 0.5, 0.5, 0.5], ["Pd", "4i", 0, 0.5, 0.2626], ["Al", "1b", 0, 0, 0.5], ["Al", "1c", 0.5, 0.5, 0]], "relaxed_in": "r²SCAN", "starting_structure": "a guess, made by putting other elements into another crystal's structure, and relaxing or resizing it with learned potentials"}, "values": {"filled_shells": {"Sc 3d": {"electrons_per_atom": 1.7, "centre_eV": -2.84, "lower_mark_eV": -5.7, "upper_mark_eV": -0.4}, "Ti 3d": {"electrons_per_atom": 2.7, "centre_eV": -2.36, "lower_mark_eV": -5.3, "upper_mark_eV": -0.2}, "Pd 4d": {"electrons_per_atom": 9.3, "centre_eV": -3.84, "lower_mark_eV": -5.2, "upper_mark_eV": -2.3}, "Al 3p": {"electrons_per_atom": 2.5, "centre_eV": -3.2, "lower_mark_eV": -5.7, "upper_mark_eV": -0.5}}, "states_at_the_fermi_level_per_eV_per_atom": 0.53, "mean_states_per_eV_per_atom_in_ranges_from_the_fermi_level": {"−1.5 to 0 eV": 0.49, "−0.3 to 0 eV": 0.54, "0 to 0.3 eV": 0.53, "0 to 1.5 eV": 0.67}, "shares_at_the_fermi_level_percent": {"Ti 3d": 32, "Pd 4d": 26, "Al 3p": 21, "Sc 3d": 11, "the rest": 10}, "states_at_the_fermi_level_per_eV_per_atom_of_its_element": {"Sc 3d": 0.47, "Ti 3d": 1.37, "Pd 4d": 0.27, "Al 3p": 0.44}}, "ground_state": {"method": "r²SCAN", "program": "our DFT code", "energy_above_hull_meV_per_atom": 0, "magnetic_order": "none"}, "notes_on_the_results": {"notes": ["Within 1.5 eV of the Fermi level the density of states, per eV and atom and averaged over about 0.1 eV, is highest (1.10) at the upper end of that range. Within 1.5 eV of the Fermi level it is lowest (0.18) at −1.15 eV."]}, "run_times": {"this_property": ["Our DFT code, r²SCAN single point with density of states (8 atoms, 384 k-points, 2,475-point k-mesh for the density of states): 12 s on 16 vCPUs (AMD EPYC)."]}}